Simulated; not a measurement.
{"material": "Fddd TiGe₂(111) on P4mm BaTiO₃(210)", "family": "metals on semiconductors and insulators", "design": {"substrate": "BaTiO3", "film": "TiGe2", "fit": 1}, "method": "One abrupt interface between two stoichiometric slabs in vacuum, at 0 K, with the film strained to the substrate. Indices are on the axes of each space group's standard setting. Each crystal was relaxed beforehand in r²SCAN+rVV10 in VASP. The learned potential PET-MAD ranked its faces and endings, and with D3 chose the arrangement, and but for magnetic metals and some other magnets set the film's thinning and inner displacements and each slab's far face, which DFT holds as they are. r²SCAN+rVV10 in our DFT code (PAW, 480 eV, dipole correction) relaxed up to 6 Å on each side of the interface, and the same atoms of each slab alone, for up to three pairs of endings. The values are those of the pair with the highest work of separation less the cost of its two cuts, which is the potential's less what the bare slabs gain in DFT. Band edges are those of the unstrained bulk crystals in HSE06, plus any spin–orbit shift from r²SCAN in VASP, lined up by the atoms' potentials in each slab's middle, and followed to the interface along any field there.", "check_against_measurements": {"summary": "The barriers were compared with published measurements on 249 pairs, whatever face was measured and with a pair's two barriers related by its measured gap, and were 0.45 eV off for electrons and 0.53 for holes (root mean square), with the largest misses on wide gaps. Their differences between two substrates under one metal beat predicting none, though for electrons only narrowly without the gaps of over 5 eV, but those between two metals on one substrate didn't: they were 0.44 eV off against 0.38, though 70% of those measured at 0.2 eV or more had the right sign. The works were compared with those of 62 pairs, mostly from liquid drops on ceramics or glass and then raised by 28% (the median by which the solid metals' calculated surface energies exceed their liquids' measured surface tensions), and were 0.76 J/m² too high on average, most of all on nitrides, SiC and diamond, and their differences were worse than predicting none (1.04 against 0.54 J/m²). The dipole is unchecked. Where two metals' barriers were calculated to differ by 0.65 eV or more, the measured difference was typically a third of that, so a ranking of metals is the calculation's, and may not hold in real contacts. The 25 electron barriers that were calculated at 0.6 eV or less, with 1.5 eV or more for holes, were 0.5 eV too low on average. About a fifth of the library was added after this comparison: most of its magnets, ordered alloys and semimetals, every crystal of over 24 atoms, and those with Pr, Nd or a noble gas. Eleven electron barriers with those metals, seven of them Cr's, were then 0.77 eV off, or 0.43 without Cr on BN, which was 2.2 eV too low. Three more were stopped unfinished.", "properties": {"electron barrier": {"bar": "missed, with an error in a change of substrate of 0.63 eV, against a bar of 0.40 and 1.31 for predicting no change", "least_change_taken_as_resolved": "0.65 eV"}, "hole barrier": {"bar": "missed, with an error in a change of substrate of 0.80 eV, against a bar of 0.40 and 1.71 for predicting no change", "least_change_taken_as_resolved": "0.8 eV"}}, "failed": {"a barrier's change between two metals on one substrate": "an error of 0.44 eV, against a bar of 0.40 and 0.38 for predicting no change", "work of separation": "an error in a change of 1.04 J/m², against a bar of 0.45 and 0.54 for predicting no change"}}, "known_limit": "Against measurements of liquid metals on crystals with a gap, this method's works of separation did worse than predicting no change. They are those of ideal, clean faces, and can be many times the measured ones, above all on diamond, SiC and nitrides.", "warnings": ["Nothing tests how far the two crystals would react in time, or whether this interface could be grown. Other faces, endings or oxygen contents can give very different values."], "caution": "Some of these results are doubtful; see the notes after them.", "substrate": {"formula": "BaTiO3", "space_group": "P4mm", "lattice_lengths_A": [3.976, 3.976, 4.038], "face": "(210)", "cells_in_the_ending": 1, "outer_planes_before_relaxing": "TiO₂, BaO at 0.9 Å, TiO₂ at 1.8 Å, BaO at 2.7 Å", "on_the_relaxed_bare_face": "each element's outermost atom lies at a depth of 0.0 Å for O, 0.4 Å for Ti and 1.1 Å for Ba", "hse06_gap_eV": 3.28, "r2scan_rvv10_gap_without_spin_orbit_coupling_eV": 2.21, "spin_orbit_coupling_included": true, "bare_ionisation_energy_eV": 6.37, "bare_electron_affinity_eV": 3.09}, "film": {"formula": "TiGe2", "space_group": "Fddd", "lattice_lengths_A": [5.016, 8.589, 8.74], "face": "(111)", "cells_in_the_ending": 1, "outer_planes_before_relaxing": "Ge, Ge at 1.0 Å, Ti at 1.3 Å, Ti at 2.3 Å", "on_the_relaxed_bare_face": "each element's outermost atom lies at a depth of 0.0 Å for Ge and 1.1 Å for Ti", "note": "The lattice lengths are the unstrained crystal's, and the bare levels the strained film's.", "bare_work_function_eV": 4.45}, "fit": "3 cells of TiGe₂(111) on 2 of BaTiO₃(210), with [2-1-1] along [001], in 71.8 Å² and 164 atoms; the film is strained by +2.1% and −3.3% in the plane and +1.0% along its normal", "values": {"electron_barrier_eV": 0.16, "hole_barrier_eV": 3.12, "work_of_separation_J_per_m2": 1.1, "shortest_distance_across_A": 1.85, "interface_dipole_eV": 1.2}, "standard_errors": {"electron_barrier_eV": 0.2, "hole_barrier_eV": 0.2, "interface_dipole_eV": 0.2}, "definitions": {"electron_barrier_eV": "The substrate's conduction edge less the Fermi level.", "hole_barrier_eV": "The Fermi level less the substrate's valence edge.", "work_of_separation_J_per_m2": "The energy to part the interface into two relaxed slabs, with the film still strained.", "shortest_distance_across_A": "The shortest distance between an atom of the substrate and one of the film.", "interface_dipole_eV": "How far joining raises the film's levels against the substrate's, from where a common vacuum level puts them.", "standard_errors": "Rough allowances for tied endings, a field in a slab, charge in r²SCAN's bands or a semimetal's gap on the k-mesh. They aren't statistical, and leave out the method's own error."}, "search": ["the learned potential PET-MAD, with D3's dispersion, relaxed 64 placings of 2 pairs of endings, and has a work of separation of 1.26 J/m² for this one", "BaTiO₃ ends, before relaxing and in one cell of its face, in TiO₂, BaO at 0.9 Å, TiO₂ at 1.8 Å, BaO at 2.7 Å", "TiGe₂ ends, before relaxing and in one cell of its face, in Ge, Ge at 1.0 Å, Ti at 1.3 Å, Ti at 2.3 Å"], "other_endings": ["in the same DFT with BaTiO₃ ending in BaO, TiO₂ at 0.9 Å, BaO at 1.8 Å, TiO₂ at 2.7 Å, which ranks 0.09 J/m² behind: electron barrier 0.22 eV, hole barrier 3.06 eV, dipole +2.39 eV and work of separation 1.02 J/m², with a bare ionisation energy of 5.13 eV for BaTiO₃ and Ge–O nearest across (its joined cell's furthest atom, of Ge, moved 1.21 Å; less sure, for charge in r²SCAN's own bands and a rearranged joined cell)"], "bonding": "shortest distance across 1.85 Å (Ge–O, the film's atom first); contacts within 1.17 times their covalent radii and 0.7 Å of both atoms' shortest: Ge–O 2.8 per nm² at 1.85–1.91 Å, Ti–O 1.4 per nm² at 1.89 Å, Ge–Ti 5.6 per nm² at 2.77–3.18 Å, Ge–Ba 4.2 per nm² at 3.42–3.75 Å, Ti–Ba 1.4 per nm² at 3.84 Å", "structure": {"cell_A": [[-8.076, 0.0, 0.0], [-4.038, -8.891, 0.0], [0.0, 0.0, 44.8]], "symbols": "Ba O Ti O O Ba O Ti O O Ba O Ti O O Ba O Ti O O Ba O Ti O O Ba O Ti O O Ba O Ti O O Ba O Ti O O Ba O Ti O O Ba O Ti O O Ba O Ti O O Ba O Ti O O Ba O Ti O O Ba O Ti O O Ba O Ti O O Ba O Ti O O Ba O Ti O O Ba O Ti O O Ba O Ti O O Ba O Ti O O Ba O Ti O O Ba O Ti O O Ge Ge Ti Ti Ge Ge Ge Ge Ti Ti Ge Ge Ge Ge Ti Ti Ge Ge Ge Ge Ti Ti Ge Ge Ge Ge Ti Ti Ge Ge Ge Ge Ti Ti Ge Ge Ge Ge Ti Ti Ge Ge Ge Ge Ti Ti Ge Ge Ge Ge Ti Ti Ge Ge", "substrate_atoms": 110, "positions_from_the_learned_potential_A": [[-8.1, -3.46, 6.91], [-6.11, -7.74, 6.78], [-6.02, -6.32, 7.76], [-4.11, -5.99, 7.57], [-6.1, -1.85, 7.63], [-8.06, -8.87, 8.21], [-6.12, -4.34, 8.37], [-6.03, -2.58, 9.34], [-4.11, -2.63, 9.38], [-6.1, -7.08, 9.42], [-8.07, -5.29, 10.31], [-6.12, -0.85, 10.26], [-5.96, -8.03, 11.18], [-4.14, -8.0, 11.14], [-6.1, -3.57, 11.18], [-8.06, -1.78, 12.05], [-6.1, -6.22, 12.05], [-5.99, -4.45, 12.94], [-4.12, -4.45, 12.94], [-2.06, 0.0, 12.94], [-8.06, -7.11, 13.83], [-6.1, -2.67, 13.83], [-5.99, -0.89, 14.72], [-4.12, -0.89, 14.72], [-6.1, -5.33, 14.72], [-8.06, -3.56, 15.61], [-6.1, -8.0, 15.61], [-5.99, -6.22, 16.5], [-4.12, -6.22, 16.5], [-6.1, -1.78, 16.5], [-4.03, 0.0, 17.39], [-6.1, -4.45, 17.39], [-5.99, -2.67, 18.27], [-4.12, -2.67, 18.27], [-6.1, -7.11, 18.27], [-8.06, -5.33, 19.16], [-6.1, -0.89, 19.16], [-5.99, -8.0, 20.05], [-4.12, -8.0, 20.05], [-6.1, -3.56, 20.05], [-8.07, -1.74, 20.93], [-6.1, -6.2, 20.99], [-5.97, -4.38, 21.78], [-4.13, -4.43, 21.86], [-6.11, -8.87, 21.8], [-8.06, -7.14, 22.62], [-6.11, -2.68, 22.69], [-5.94, -0.89, 23.6], [-4.14, -0.91, 23.54], [-6.02, -5.27, 23.78], [-8.07, -3.47, 24.52], [-6.08, -7.97, 24.43], [-6.22, -6.38, 25.23], [-4.05, -6.18, 25.62], [-6.14, -1.82, 25.23], [-4.06, -3.46, 6.91], [-10.15, -7.74, 6.78], [-10.06, -6.32, 7.76], [-8.14, -5.99, 7.57], [-2.06, -1.85, 7.63], [-12.1, -8.87, 8.21], [-2.08, -4.34, 8.37], [-1.99, -2.58, 9.34], [-8.15, -2.63, 9.38], [-10.14, -7.08, 9.42], [-4.03, -5.29, 10.31], [-2.08, -0.85, 10.26], [-10.0, -8.03, 11.18], [-8.17, -8.0, 11.14], [-2.07, -3.57, 11.18], [-4.03, -1.78, 12.05], [-10.14, -6.22, 12.05], [-10.03, -4.45, 12.94], [-8.16, -4.45, 12.94], [-6.1, 0.0, 12.94], [-4.03, -7.11, 13.83], [-2.06, -2.67, 13.83], [-1.95, -0.89, 14.72], [-8.16, -0.89, 14.72], [-10.14, -5.33, 14.72], [-4.03, -3.56, 15.61], [-10.14, -8.0, 15.61], [-10.03, -6.22, 16.5], [-8.16, -6.22, 16.5], [-2.06, -1.78, 16.5], [-8.06, 0.0, 17.39], [-2.06, -4.45, 17.39], [-1.95, -2.67, 18.27], [-8.16, -2.67, 18.27], [-10.14, -7.11, 18.27], [-4.03, -5.33, 19.16], [-2.06, -0.89, 19.16], [-10.03, -8.0, 20.05], [-8.16, -8.0, 20.05], [-2.06, -3.56, 20.05], [-4.01, -1.75, 20.93], [-10.14, -6.2, 20.99], [-10.03, -4.39, 21.79], [-8.18, -4.44, 21.89], [-10.15, -8.87, 21.8], [-4.05, -7.13, 22.7], [-2.09, -2.69, 22.75], [-1.92, -0.91, 23.66], [-8.2, -0.91, 23.53], [-10.19, -5.29, 23.75], [-4.04, -3.49, 24.62], [-10.15, -8.0, 24.43], [-9.98, -6.4, 25.2], [-8.09, -6.2, 25.3], [-2.07, -1.8, 25.36], [-11.36, -7.5, 38.02], [-3.42, -4.96, 37.42], [-9.17, -6.11, 36.93], [-5.83, -0.22, 36.08], [-3.43, -7.12, 35.56], [-8.26, -7.2, 34.79], [-9.85, -5.16, 34.39], [-10.68, -8.16, 33.38], [-4.26, -6.18, 33.08], [-9.11, -6.21, 32.11], [-2.72, -4.28, 31.78], [-3.57, -7.26, 30.81], [-9.2, -8.17, 30.43], [-9.93, -5.3, 29.57], [-7.54, -6.25, 29.13], [-4.07, -6.14, 27.47], [-9.91, -7.45, 27.77], [-9.95, -4.55, 27.21], [-7.32, -4.54, 38.02], [-7.46, -2.0, 37.42], [-5.14, -3.15, 36.93], [-5.83, -6.15, 36.08], [-7.47, -4.15, 35.56], [-4.22, -4.24, 34.79], [-5.82, -2.19, 34.39], [-6.64, -5.2, 33.38], [-8.3, -3.22, 33.08], [-5.06, -3.27, 32.1], [-6.74, -1.31, 31.83], [-7.56, -4.26, 30.81], [-5.13, -5.2, 30.17], [-5.87, -2.32, 29.65], [-3.49, -3.27, 29.07], [-8.14, -3.21, 28.37], [-6.02, -4.42, 27.58], [-6.12, -1.73, 27.07], [-3.28, -1.58, 38.02], [-7.46, -7.92, 37.42], [-1.1, -0.18, 36.93], [-1.79, -3.19, 36.08], [-3.43, -1.19, 35.56], [-8.26, -1.27, 34.79], [-5.82, -8.12, 34.39], [-2.6, -2.23, 33.38], [-4.26, -0.26, 33.08], [-1.03, -0.29, 32.16], [-6.76, -7.21, 31.86], [-3.52, -1.32, 30.8], [-1.1, -2.2, 30.4], [-5.97, -8.33, 29.8], [-7.57, -0.32, 29.09], [-4.2, -0.4, 28.33], [-1.99, -1.69, 27.24], [-5.93, -8.06, 27.43]], "relaxed_positions_A": [[-8.1, -3.46, 6.91], [-6.11, -7.74, 6.78], [-6.02, -6.32, 7.76], [-4.11, -5.99, 7.57], [-6.1, -1.85, 7.63], [-8.06, -8.87, 8.21], [-6.12, -4.34, 8.37], [-6.03, -2.58, 9.34], [-4.11, -2.63, 9.38], [-6.1, -7.08, 9.42], [-8.07, -5.29, 10.31], [-6.12, -0.85, 10.26], [-5.96, -8.03, 11.18], [-4.14, -8.0, 11.14], [-6.1, -3.57, 11.18], [-8.06, -1.78, 12.05], [-6.1, -6.22, 12.05], [-5.99, -4.45, 12.94], [-4.12, -4.45, 12.94], [-2.06, 0.0, 12.94], [-8.06, -7.11, 13.83], [-6.1, -2.67, 13.83], [-5.99, -0.89, 14.72], [-4.12, -0.89, 14.72], [-6.1, -5.33, 14.72], [-8.06, -3.56, 15.61], [-6.1, -8.0, 15.61], [-5.99, -6.22, 16.5], [-4.12, -6.22, 16.5], [-6.1, -1.78, 16.5], [-4.03, 0.0, 17.39], [-6.1, -4.45, 17.39], [-5.99, -2.67, 18.27], [-4.12, -2.67, 18.27], [-6.1, -7.11, 18.27], [-8.06, -5.33, 19.16], [-6.1, -0.89, 19.16], [-5.99, -8.0, 20.05], [-4.12, -8.0, 20.05], [-6.1, -3.56, 20.05], [-8.07, -1.75, 20.94], [-6.1, -6.2, 20.98], [-5.97, -4.39, 21.79], [-4.12, -4.44, 21.86], [-6.11, -8.87, 21.79], [-8.06, -7.15, 22.64], [-6.11, -2.68, 22.68], [-5.94, -0.89, 23.6], [-4.13, -0.91, 23.52], [-6.03, -5.27, 23.78], [-8.07, -3.48, 24.54], [-6.08, -7.97, 24.4], [-6.16, -6.4, 25.24], [-4.11, -6.19, 25.62], [-6.14, -1.84, 25.21], [-4.06, -3.46, 6.91], [-10.15, -7.74, 6.78], [-10.06, -6.32, 7.76], [-8.14, -5.99, 7.57], [-2.06, -1.85, 7.63], [-12.1, -8.87, 8.21], [-2.08, -4.34, 8.37], [-1.99, -2.58, 9.34], [-8.15, -2.63, 9.38], [-10.14, -7.08, 9.42], [-4.03, -5.29, 10.31], [-2.08, -0.85, 10.26], [-10.0, -8.03, 11.18], [-8.17, -8.0, 11.14], [-2.07, -3.57, 11.18], [-4.03, -1.78, 12.05], [-10.14, -6.22, 12.05], [-10.03, -4.45, 12.94], [-8.16, -4.45, 12.94], [-6.1, 0.0, 12.94], [-4.03, -7.11, 13.83], [-2.06, -2.67, 13.83], [-1.95, -0.89, 14.72], [-8.16, -0.89, 14.72], [-10.14, -5.33, 14.72], [-4.03, -3.56, 15.61], [-10.14, -8.0, 15.61], [-10.03, -6.22, 16.5], [-8.16, -6.22, 16.5], [-2.06, -1.78, 16.5], [-8.06, 0.0, 17.39], [-2.06, -4.45, 17.39], [-1.95, -2.67, 18.27], [-8.16, -2.67, 18.27], [-10.14, -7.11, 18.27], [-4.03, -5.33, 19.16], [-2.06, -0.89, 19.16], [-10.03, -8.0, 20.05], [-8.16, -8.0, 20.05], [-2.06, -3.56, 20.05], [-4.01, -1.76, 20.94], [-10.14, -6.21, 20.97], [-10.03, -4.41, 21.82], [-8.18, -4.45, 21.89], [-10.15, -8.87, 21.79], [-4.03, -7.14, 22.71], [-2.08, -2.69, 22.73], [-1.92, -0.91, 23.66], [-8.2, -0.9, 23.52], [-10.18, -5.3, 23.73], [-4.03, -3.49, 24.6], [-10.14, -8.0, 24.42], [-9.95, -6.41, 25.23], [-8.07, -6.21, 25.32], [-2.07, -1.79, 25.34], [-11.43, -7.5, 38.04], [-3.5, -4.95, 37.45], [-9.25, -6.1, 36.96], [-5.91, -0.21, 36.11], [-3.51, -7.11, 35.59], [-8.34, -7.19, 34.81], [-9.93, -5.15, 34.42], [-10.76, -8.15, 33.4], [-4.34, -6.17, 33.11], [-9.18, -6.2, 32.1], [-2.76, -4.25, 31.77], [-3.55, -7.23, 30.85], [-9.2, -8.19, 30.44], [-9.98, -5.33, 29.49], [-7.58, -6.25, 29.14], [-4.07, -6.14, 27.51], [-9.93, -7.47, 27.79], [-10.0, -4.46, 27.18], [-7.4, -4.53, 38.04], [-7.53, -1.99, 37.45], [-5.22, -3.14, 36.96], [-5.91, -6.14, 36.11], [-7.55, -4.14, 35.59], [-4.3, -4.23, 34.81], [-5.89, -2.19, 34.42], [-6.72, -5.19, 33.4], [-8.37, -3.21, 33.11], [-5.12, -3.27, 32.11], [-6.79, -1.3, 31.82], [-7.58, -4.26, 30.82], [-5.16, -5.24, 30.23], [-5.9, -2.3, 29.65], [-3.55, -3.26, 29.07], [-8.15, -3.19, 28.37], [-5.98, -4.37, 27.68], [-6.09, -1.73, 27.06], [-3.36, -1.57, 38.04], [-7.53, -7.92, 37.45], [-1.18, -0.17, 36.96], [-1.87, -3.18, 36.11], [-3.51, -1.18, 35.59], [-8.34, -1.26, 34.81], [-5.89, -8.11, 34.42], [-2.68, -2.22, 33.4], [-4.34, -0.25, 33.11], [-1.09, -0.27, 32.16], [-6.82, -7.2, 31.89], [-3.52, -1.31, 30.83], [-1.14, -2.19, 30.41], [-5.98, -8.24, 29.82], [-7.62, -0.31, 29.12], [-4.2, -0.4, 28.32], [-1.98, -1.71, 27.24], [-5.9, -8.1, 27.46]], "largest_force_eV_per_A": 0.058}, "notes_on_the_results": {"warnings": ["The Fermi level has reached r²SCAN's own conduction band, whose carriers hold it back, so the barriers are less sure. The edges are read just behind the relaxed atoms.", "The joined cell has rearranged, moving an atom of Ge in TiGe₂ by 1.4 Å, and another search could end elsewhere."]}, "run_times": ["structure search with the learned potential PET-MAD and D3 (164 atoms): 727 s on 16 vCPUs (AMD EPYC).", "r²SCAN+rVV10 potentials and edges of a bulk crystal in our DFT code (5 atoms): 7 s on 16 vCPUs (Intel Xeon).", "HSE06 band edges of a bulk crystal in our DFT code (5 atoms): 14 s on 16 vCPUs (Intel Xeon).", "r²SCAN+rVV10 relaxation of a slab in our DFT code, 5 runs (54 to 164 atoms): 38 to 297 s each on 16 vCPUs (AMD EPYC, Intel Xeon).", "r²SCAN+rVV10 single point of a slab in our DFT code, 5 runs (54 to 164 atoms): 37 to 488 s each on 16 vCPUs (AMD EPYC, Intel Xeon)."]}